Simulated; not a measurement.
{"material": "amorphous Si₅₉Al₂₁Ta₂₀ oxide", "family": "silicate, aluminate and oxynitride glasses", "design": {"Al": 21, "Mg": 0, "Sr": 0, "La": 0, "Y": 0, "Sc": 0, "Ta": 20, "Ti": 0, "nitrogen": 0}, "nominal_atomic_percent": {"Si": 19.7, "Al": 7.01, "Ta": 6.68, "O": 66.61}, "method": "One small cell of this glass, which a learned potential quenched from the melt. r²SCAN in the DFT code relaxed the atoms without spin, in a cell whose volume the potential had set, and HSE06 was run on the result. A gap lies between a cell's highest filled and lowest empty levels at Γ, so tail and defect states count. The formation energy is from the elements' crystals and O₂ and N₂ molecules, with no correction. The quench is many orders of magnitude faster than any real melt's, and the glass has no hydrogen or pores, so a deposited film may be denser or lighter. This composition may crystallise or unmix when it is really melted.", "check_against_measurements": "None of these values has been checked against measurements.", "atoms_in_the_cell": {"Al": 6, "O": 54, "Si": 15, "Ta": 6}, "shows_crystalline_order": false, "formation_energy_ev_per_atom": -2.959, "r2scan_gap_ev": 3.701, "hse06_gap_ev": 4.908, "relaxation": {"converged": true, "steps": 7, "energy_change_ev": -0.209, "largest_force_left_ev_per_angstrom": 0.042}, "structure_from_the_learned_potential": {"cubic_cell_side_angstrom": 10.722, "positions_angstrom": {"Al": [[6.837, 9.006, 3.742], [6.05, 4.135, 2.437], [8.844, 0.337, 4.682], [5.603, 1.154, 3.719], [2.489, 7.241, 10.266], [4.987, 10.595, 1.501]], "O": [[2.334, 10.128, 3.601], [2.448, 2.834, 2.754], [5.838, 3.066, 3.892], [9.143, 4.013, 10.368], [7.37, 0.577, 8.962], [9.539, 3.278, 2.096], [2.699, 4.674, 4.741], [8.567, 1.467, 0.394], [1.086, 6.846, 4.856], [2.011, 0.489, 9.212], [5.303, 7.875, 7.547], [10.315, 8.689, 6.262], [4.17, 7.433, 9.967], [8.972, 6.687, 4.048], [6.758, 5.495, 3.203], [7.282, 1.137, 4.398], [4.476, 4.173, 1.755], [1.343, 10.606, 6.484], [2.179, 2.052, 5.254], [6.235, 10.696, 0.376], [2.017, 5.659, 9.747], [2.244, 3.405, 8.361], [5.511, 5.533, 8.68], [8.121, 5.154, 8.206], [9.948, 1.279, 3.73], [6.758, 1.748, 6.767], [0.721, 10.105, 0.47], [2.085, 7.581, 1.258], [1.992, 5.682, 7.058], [6.393, 4.349, 6.475], [1.691, 8.502, 9.36], [3.202, 2.409, 0.218], [9.398, 6.721, 9.766], [4.667, 1.527, 2.159], [5.913, 8.31, 5.019], [6.737, 7.507, 9.852], [8.716, 6.254, 1.439], [8.539, 9.527, 0.017], [0.2, 8.78, 3.001], [8.523, 9.382, 4.247], [7.267, 7.969, 2.31], [10.681, 4.764, 8.41], [4.479, 0.966, 5.014], [0.432, 3.668, 4.108], [7.072, 3.438, 1.257], [3.717, 6.933, 5.538], [8.728, 3.461, 4.692], [6.553, 3.17, 8.901], [9.423, 0.41, 6.316], [3.434, 9.973, 1.153], [10.491, 10.124, 8.558], [3.729, 9.451, 6.139], [5.793, 10.214, 3.016], [4.76, 1.383, 8.528]], "Si": [[10.555, 10.188, 6.925], [6.637, 4.573, 8.079], [2.371, 6.053, 5.538], [3.685, 2.802, 1.75], [1.012, 9.915, 9.58], [9.368, 5.147, 9.24], [1.987, 3.297, 4.254], [1.566, 4.943, 8.41], [7.905, 6.512, 2.823], [8.554, 3.054, 0.829], [4.697, 8.142, 6.045], [9.861, 2.87, 3.618], [7.696, 0.229, 10.526], [6.387, 1.662, 8.319], [5.354, 7.133, 8.98]], "Ta": [[2.8, 0.168, 5.237], [8.228, 7.674, 0.19], [1.796, 9.303, 1.836], [10.283, 7.963, 4.516], [7.056, 2.968, 5.345], [3.088, 1.951, 9.162]]}}, "structure_relaxed_by_dft": {"cubic_cell_side_angstrom": 10.722, "positions_angstrom": {"Al": [[6.861, 8.99, 3.729], [6.023, 4.15, 2.436], [8.83, 0.317, 4.684], [5.614, 1.128, 3.737], [2.516, 7.272, 10.253], [4.979, 10.595, 1.502]], "O": [[2.365, 10.198, 3.57], [2.443, 2.794, 2.783], [5.794, 3.078, 3.902], [9.153, 4.011, 10.38], [7.37, 0.609, 8.941], [9.532, 3.272, 2.103], [2.7, 4.638, 4.742], [8.539, 1.484, 0.391], [1.089, 6.803, 4.888], [2.04, 0.453, 9.19], [5.304, 7.863, 7.527], [10.285, 8.682, 6.233], [4.202, 7.478, 9.976], [8.969, 6.663, 3.989], [6.729, 5.492, 3.242], [7.287, 1.16, 4.395], [4.445, 4.178, 1.758], [1.321, 10.568, 6.456], [2.142, 2.032, 5.272], [6.204, 0.006, 0.348], [2.072, 5.673, 9.766], [2.248, 3.398, 8.431], [5.491, 5.53, 8.681], [8.129, 5.267, 8.311], [9.954, 1.25, 3.737], [6.712, 1.776, 6.737], [0.708, 10.09, 0.42], [2.07, 7.662, 1.229], [2.03, 5.65, 7.081], [6.534, 4.406, 6.499], [1.703, 8.487, 9.301], [3.194, 2.387, 0.263], [9.458, 6.765, 9.851], [4.689, 1.531, 2.17], [5.938, 8.263, 4.991], [6.736, 7.487, 9.841], [8.571, 6.17, 1.371], [8.496, 9.549, 0.031], [0.26, 8.774, 3.056], [8.541, 9.361, 4.226], [7.276, 7.953, 2.288], [10.699, 4.807, 8.449], [4.48, 0.966, 5.011], [0.417, 3.667, 4.109], [7.061, 3.453, 1.267], [3.742, 6.878, 5.541], [8.703, 3.426, 4.671], [6.618, 3.199, 8.893], [9.393, 0.399, 6.324], [3.413, 9.996, 1.139], [10.486, 10.117, 8.541], [3.722, 9.398, 6.062], [5.811, 10.202, 3.003], [4.764, 1.461, 8.548]], "Si": [[10.54, 10.181, 6.902], [6.678, 4.619, 8.106], [2.386, 6.012, 5.546], [3.687, 2.791, 1.788], [1.023, 9.889, 9.53], [9.396, 5.186, 9.308], [1.967, 3.269, 4.275], [1.589, 4.945, 8.449], [7.874, 6.479, 2.797], [8.543, 3.066, 0.839], [4.707, 8.114, 6.011], [9.863, 2.835, 3.615], [7.673, 0.254, 10.509], [6.393, 1.707, 8.3], [5.343, 7.128, 8.96]], "Ta": [[2.805, 0.157, 5.226], [8.196, 7.683, 0.19], [1.774, 9.36, 1.821], [10.292, 7.912, 4.518], [7.027, 3.002, 5.317], [3.083, 1.945, 9.216]]}}, "run_times": ["a learned potential's quench at 7 K/ps in LAMMPS, 4 melts to a run, 4 runs (398 to 401 atoms): 2,603 to 5,820 s each on 4 vCPUs (AMD EPYC, Intel Xeon).", "a learned potential's quench of 6 small cells in LAMMPS (78 atoms): 349 s on 4 vCPUs (AMD EPYC).", "r²SCAN relaxation, 6 runs (78 to 83 atoms): 34 to 67 s each on 16 vCPUs (AMD EPYC, Intel Xeon).", "r²SCAN single point, 6 runs (78 to 83 atoms): 6 to 12 s each on 16 vCPUs (AMD EPYC, Intel Xeon).", "HSE06 single point, 6 runs (78 to 83 atoms): 13 to 35 s each on 16 vCPUs (AMD EPYC, Intel Xeon)."]}